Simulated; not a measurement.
{"formula": "GdOAt", "space_group": "P4/nmm", "property": "effective masses", "method": {"name": "r²SCAN+rVV10 without spin–orbit coupling or phonons, as the bare bands' conductivity masses, averaged over each edge's carriers at 300 K", "program": "The DFT code and BoltzTraP2 26.3.1", "known_error": "We have no test on magnets or on bands as narrow as its electrons', whose masses depend strongly on the functional, and whose real carriers often hop as small polarons."}, "notes": ["A carrier's mass is the harmonic mean over directions.", "The distance to the next band is the least at one k-point, among the states within 0.1 eV of the edge.", "Spin–orbit coupling on its heavy atoms can change the masses markedly.", "The moments are held in their order, which a real crystal may have lost at 300 K. Another order, even of nearly the same energy, can halve or double a heavy mass.", "Coordinates of k are in the reciprocal axes of the conventional cell.", "The remaining notes are on the crystal's structure and ground state.", "Nearly all the compounds of At from which the hull is built are copies of like elements' compounds, so a missing competing phase is likelier than usual.", "Spin–orbit coupling, left out unless a result names it, is strong in At. In our r²SCAN tests it raised four astatides' formation energies by 0.2 eV per At atom, lowered KAtF₄'s by as much, and narrowed the astatides' gaps by up to 0.9 eV.", "The gap in r²SCAN+rVV10 is typically 20 to 30% too narrow, by our tests.", "With spin–orbit coupling a gap in r²SCAN+rVV10 is usually too narrow, so it needn't be nearer the real one than the gap without.", "r²SCAN+rVV10 can choose the wrong magnetic order, or give one to a crystal that really has none."], "caution": "Some of these results are doubtful; see the notes after them.", "values": {"electron_mass_mₑ": 8.5, "electron_masses_by_direction_mₑ": {"in the ab plane": 6.7, "along c": 19}, "electron_density_of_states_mass_mₑ": 8.7, "effective_density_of_conduction_states_at_300_K_per_cm3": 6.4e+20, "conduction_bottom_at": "Γ", "distance_to_the_next_conduction_band_of_its_spin_eV": 0.02, "hole_mass_mₑ": 0.6, "hole_masses_by_direction_mₑ": {"in the ab plane": 0.42, "along c": 3.4}, "hole_density_of_states_mass_mₑ": 3.3, "effective_density_of_valence_states_at_300_K_per_cm3": 1.5e+20, "valence_top_at": "near k = (0.35, 0, 0)", "distance_to_the_next_valence_band_of_its_spin_eV": 0.06}, "structure": {"origin_choice": 2, "cell": {"a": 4.003, "c": 9.485}, "sites": [["Gd", "2c", 0.25, 0.25, 0.116], ["O", "2a", 0.75, 0.25, 0], ["At", "2c", 0.25, 0.25, 0.6743]], "relaxed_in": "r²SCAN+rVV10", "starting_structure": "a guess, made by putting other elements into another crystal's structure, with its cell estimated from like compounds, by learned potentials and a fit to DFT's volumes"}, "ground_state": {"method": "r²SCAN+rVV10", "program": "dft", "energy_above_hull_meV_per_atom": 0, "magnetic_order": "antiferromagnetic"}, "notes_on_the_results": {"notes": ["HSE06 puts the conduction bottom near k = (0.4, 0.4, 0), so the electrons' masses may differ from these."]}, "run_times": {"this_property": ["r²SCAN+rVV10 single point with band energies, 2 runs (6 atoms, 256 k-points, spin-polarised): 78 s (bands at 1 k-point) and 2.2 min (bands at 42 k-points) on 4 vCPUs (Intel Xeon).", "r²SCAN+rVV10 single point with band energies, 5 runs (6 atoms, 256 k-points, spin-polarised): from 23 s (bands at 185 k-points) to 53 s (bands at 320 k-points) on 16 vCPUs (AMD EPYC), summing to 3.2 min.", "BoltzTraP2, band interpolation and Boltzmann transport (6 atoms, 24 bands, 694 irreducible k-points): 29 s on 4 vCPUs (AMD EPYC).", "Together these used 67 vCPU-minutes."]}}